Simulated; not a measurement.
{"material": "P-6m2 WN(10-10) on Fdd2 Sr₃P₄(110)", "family": "metals on semiconductors and insulators", "design": {"substrate": "Sr3P4", "film": "WN", "fit": 1}, "method": "One abrupt interface between two stoichiometric slabs in vacuum, at 0 K, with the film strained to the substrate. Indices are on the axes of each space group's standard setting. Each crystal was relaxed beforehand in r²SCAN+rVV10 in VASP. The learned potential PET-MAD ranked its faces and endings, and with D3 chose the arrangement, and but for magnetic metals and some other magnets set the film's thinning and inner displacements and each slab's far face, which DFT holds as they are. r²SCAN+rVV10 in our DFT code (PAW, 480 eV, dipole correction) relaxed up to 6 Å on each side of the interface, and the same atoms of each slab alone, for up to three pairs of endings. The values are those of the pair with the highest work of separation less the cost of its two cuts, which is the potential's less what the bare slabs gain in DFT. Band edges are those of the unstrained bulk crystals in HSE06, plus any spin–orbit shift from r²SCAN in VASP, lined up by the atoms' potentials in each slab's middle, and followed to the interface along any field there.", "check_against_measurements": {"summary": "The barriers were compared with published measurements on 249 pairs, whatever face was measured and with a pair's two barriers related by its measured gap, and were 0.45 eV off for electrons and 0.53 for holes (root mean square), with the largest misses on wide gaps. Their differences between two substrates under one metal beat predicting none, though for electrons only narrowly without the gaps of over 5 eV, but those between two metals on one substrate didn't: they were 0.44 eV off against 0.38, though 70% of those measured at 0.2 eV or more had the right sign. The works were compared with those of 62 pairs, mostly from liquid drops on ceramics or glass and then raised by 28% (the median by which the solid metals' calculated surface energies exceed their liquids' measured surface tensions), and were 0.76 J/m² too high on average, most of all on nitrides, SiC and diamond, and their differences were worse than predicting none (1.04 against 0.54 J/m²). The dipole is unchecked. Where two metals' barriers were calculated to differ by 0.65 eV or more, the measured difference was typically a third of that, so a ranking of metals is the calculation's, and may not hold in real contacts. The 25 electron barriers that were calculated at 0.6 eV or less, with 1.5 eV or more for holes, were 0.5 eV too low on average. About a fifth of the library was added after this comparison: most of its magnets, ordered alloys and semimetals, every crystal of over 24 atoms, and those with Pr, Nd or a noble gas. Eleven electron barriers with those metals, seven of them Cr's, were then 0.77 eV off, or 0.43 without Cr on BN, which was 2.2 eV too low. Three more were stopped unfinished.", "properties": {"electron barrier": {"bar": "missed, with an error in a change of substrate of 0.63 eV, against a bar of 0.40 and 1.31 for predicting no change", "least_change_taken_as_resolved": "0.65 eV"}, "hole barrier": {"bar": "missed, with an error in a change of substrate of 0.80 eV, against a bar of 0.40 and 1.71 for predicting no change", "least_change_taken_as_resolved": "0.8 eV"}}, "failed": {"a barrier's change between two metals on one substrate": "an error of 0.44 eV, against a bar of 0.40 and 0.38 for predicting no change", "work of separation": "an error in a change of 1.04 J/m², against a bar of 0.45 and 0.54 for predicting no change"}}, "known_limit": "Against measurements of liquid metals on crystals with a gap, this method's works of separation did worse than predicting no change. They are those of ideal, clean faces, and can be many times the measured ones, above all on diamond, SiC and nitrides. Our DFT code often warns that a k-mesh, which is shifted off Γ, lacks the crystal's symmetry. For 107 bulk crystals with that warning, the HSE06 gaps were within 0.1 eV of VASP's. Its effect on the slabs is untested.", "warnings": ["Nothing tests how far the two crystals would react in time, or whether this interface could be grown. Other faces, endings or oxygen contents can give very different values."], "substrate": {"formula": "Sr3P4", "space_group": "Fdd2", "lattice_lengths_A": [14.271, 17.356, 5.837], "face": "(110)", "cells_in_the_ending": 1, "outer_planes_before_relaxing": "P, Sr₂ at 0.7 Å, P₃ at 1.7 Å, Sr₂ at 2.6 Å", "on_the_relaxed_bare_face": "each element's outermost atom lies at a depth of 0.0 Å for P and 0.7 Å for Sr", "hse06_gap_eV": 1.5, "r2scan_rvv10_gap_without_spin_orbit_coupling_eV": 1.08, "spin_orbit_coupling_included": true, "bare_ionisation_energy_eV": 3.95, "bare_electron_affinity_eV": 2.45}, "film": {"formula": "WN", "space_group": "P-6m2", "lattice_lengths_A": [2.845, 2.845, 2.888], "face": "(10-10)", "cells_in_the_ending": 1, "outer_planes_before_relaxing": "N, W at 0.8 Å, N at 2.5 Å", "on_the_relaxed_bare_face": "each element's outermost atom lies at a depth of 0.0 Å for N and 0.7 Å for W", "note": "The lattice lengths are the unstrained crystal's, and the bare levels the strained film's.", "bare_work_function_eV": 5.16}, "fit": "8 cells of WN(10-10) on 1 of Sr₃P₄(110), with [0001] along [001], in 65.6 Å² and 136 atoms; the film is strained by +1.1% and −1.3% in the plane and +0.2% along its normal", "values": {"electron_barrier_eV": 0.78, "hole_barrier_eV": 0.72, "work_of_separation_J_per_m2": 1.06, "shortest_distance_across_A": 2.27, "interface_dipole_eV": 1.93}, "standard_errors": {}, "definitions": {"electron_barrier_eV": "The substrate's conduction edge less the Fermi level.", "hole_barrier_eV": "The Fermi level less the substrate's valence edge.", "work_of_separation_J_per_m2": "The energy to part the interface into two relaxed slabs, with the film still strained.", "shortest_distance_across_A": "The shortest distance between an atom of the substrate and one of the film.", "interface_dipole_eV": "How far joining raises the film's levels against the substrate's, from where a common vacuum level puts them."}, "search": ["the learned potential PET-MAD, with D3's dispersion, relaxed 32 placings, and has a work of separation of 0.96 J/m² for this one", "Sr₃P₄ ends, before relaxing and in one cell of its face, in P, Sr₂ at 0.7 Å, P₃ at 1.7 Å, Sr₂ at 2.6 Å", "WN ends, before relaxing and in one cell of its face, in N, W at 0.8 Å, N at 2.5 Å"], "other_endings": [], "bonding": "shortest distance across 2.27 Å (W–P, the film's atom first); contacts within 1.17 times their covalent radii and 0.7 Å of both atoms' shortest: W–P 1.5 per nm² at 2.27 Å, N–Sr 6.1 per nm² at 2.71–3.00 Å, W–Sr 1.5 per nm² at 3.26 Å", "structure": {"cell_A": [[5.837, 0.0, 0.0], [0.0, 11.235, 0.0], [0.0, 0.0, 48.0]], "symbols": "P Sr Sr P P P Sr Sr P P P Sr Sr P P Sr Sr P P P Sr Sr P P P Sr Sr P P Sr Sr P P P Sr Sr P P P Sr Sr P P Sr Sr P P P Sr Sr P P P Sr Sr P W N W N W N W N W N W N W N W N W N W N W N W N W N W N W N W N W N W N W N W N W N W N W N W N W N W N W N W N W N W N W N W N W N W N W N W N W N W N W N W N", "substrate_atoms": 56, "positions_from_the_learned_potential_A": [[1.22, 2.71, 6.94], [1.42, 5.53, 7.75], [0.05, 0.09, 7.71], [5.67, 3.04, 8.61], [2.83, 10.35, 8.52], [1.48, 8.57, 8.49], [2.85, 2.29, 9.44], [4.36, 8.09, 9.69], [1.45, 7.2, 10.34], [2.93, 5.51, 10.3], [5.81, 1.63, 10.44], [0.01, 4.58, 11.33], [1.48, 10.21, 11.35], [1.43, 1.93, 12.12], [4.32, 9.47, 12.4], [4.39, 1.21, 13.11], [2.93, 6.79, 13.16], [2.91, 9.78, 14.09], [5.78, 5.91, 14.1], [4.37, 4.19, 14.12], [5.82, 9.06, 14.99], [1.44, 3.45, 14.99], [4.37, 2.7, 15.87], [5.78, 0.98, 15.89], [2.91, 8.35, 15.9], [2.93, 0.11, 16.82], [4.39, 5.68, 16.87], [4.32, 8.66, 17.59], [1.4, 4.93, 17.91], [1.47, 7.91, 18.63], [0.01, 2.26, 18.68], [5.83, 5.25, 19.6], [2.86, 1.38, 19.61], [1.45, 10.9, 19.63], [2.9, 4.53, 20.51], [4.36, 10.15, 20.51], [1.45, 9.4, 21.38], [2.86, 7.68, 21.4], [5.83, 3.82, 21.41], [0.01, 6.81, 22.34], [1.47, 1.15, 22.39], [1.42, 4.14, 23.06], [4.31, 0.39, 23.32], [4.39, 3.39, 24.14], [2.98, 8.93, 24.24], [2.92, 0.78, 25.04], [0.07, 8.03, 25.31], [4.41, 6.36, 25.23], [0.02, 0.16, 25.81], [1.51, 5.44, 25.82], [4.44, 4.88, 26.97], [5.78, 3.13, 26.85], [2.72, 10.63, 26.79], [2.93, 2.39, 28.16], [4.79, 7.7, 28.25], [4.42, 10.79, 28.13], [4.21, 7.98, 41.06], [5.68, 9.38, 40.35], [4.22, 9.38, 38.7], [5.68, 10.79, 37.85], [4.21, 7.98, 36.22], [5.67, 9.38, 35.39], [4.22, 9.37, 33.77], [5.74, 10.78, 33.02], [4.21, 8.01, 31.38], [5.72, 9.3, 30.55], [1.3, 7.98, 41.06], [2.76, 9.38, 40.35], [1.31, 9.38, 38.7], [2.76, 10.79, 37.85], [1.3, 7.98, 36.22], [2.75, 9.38, 35.39], [1.3, 9.39, 33.76], [2.69, 10.79, 33.0], [1.31, 7.99, 31.25], [2.71, 9.34, 30.54], [4.21, 10.79, 41.06], [5.68, 0.96, 40.35], [4.22, 0.96, 38.7], [5.68, 2.36, 37.85], [4.21, 10.79, 36.22], [5.67, 0.96, 35.39], [4.22, 0.96, 33.76], [5.66, 2.35, 32.98], [4.2, 10.79, 30.4], [5.73, 0.98, 30.59], [1.3, 10.79, 41.06], [2.76, 0.96, 40.35], [1.31, 0.96, 38.7], [2.76, 2.36, 37.85], [1.3, 10.79, 36.22], [2.75, 0.96, 35.39], [1.3, 0.95, 33.77], [2.78, 2.35, 32.96], [1.29, 10.78, 31.37], [2.69, 1.02, 30.51], [4.21, 2.36, 41.06], [5.68, 3.77, 40.35], [4.22, 3.77, 38.7], [5.68, 5.17, 37.85], [4.21, 2.36, 36.22], [5.67, 3.77, 35.39], [4.22, 3.77, 33.75], [5.68, 5.17, 32.95], [4.23, 2.33, 31.35], [5.67, 3.77, 30.6], [1.3, 2.36, 41.06], [2.76, 3.77, 40.35], [1.31, 3.77, 38.7], [2.76, 5.17, 37.85], [1.3, 2.36, 36.22], [2.75, 3.77, 35.39], [1.3, 3.77, 33.74], [2.76, 5.17, 32.94], [1.29, 2.35, 31.29], [2.77, 3.74, 30.55], [4.21, 5.17, 41.06], [5.68, 6.57, 40.35], [4.22, 6.57, 38.7], [5.68, 7.98, 37.85], [4.21, 5.17, 36.22], [5.67, 6.58, 35.39], [4.21, 6.56, 33.75], [5.66, 7.98, 32.97], [4.22, 5.16, 31.28], [5.66, 6.58, 30.55], [1.3, 5.17, 41.06], [2.76, 6.57, 40.35], [1.31, 6.57, 38.7], [2.76, 7.98, 37.85], [1.3, 5.17, 36.22], [2.75, 6.58, 35.39], [1.3, 6.57, 33.73], [2.77, 7.98, 32.97], [1.3, 5.16, 31.3], [2.79, 6.58, 30.56]], "relaxed_positions_A": [[1.22, 2.71, 6.94], [1.42, 5.53, 7.75], [0.05, 0.09, 7.71], [5.67, 3.04, 8.61], [2.83, 10.35, 8.52], [1.48, 8.57, 8.49], [2.85, 2.29, 9.44], [4.36, 8.09, 9.69], [1.45, 7.2, 10.34], [2.93, 5.51, 10.3], [5.81, 1.63, 10.44], [0.01, 4.58, 11.33], [1.48, 10.21, 11.35], [1.43, 1.93, 12.12], [4.32, 9.47, 12.4], [4.39, 1.21, 13.11], [2.93, 6.79, 13.16], [2.91, 9.78, 14.09], [5.78, 5.91, 14.1], [4.37, 4.19, 14.12], [5.82, 9.06, 14.99], [1.44, 3.45, 14.99], [4.37, 2.7, 15.87], [5.78, 0.98, 15.89], [2.91, 8.35, 15.9], [2.93, 0.11, 16.82], [4.39, 5.68, 16.87], [4.32, 8.66, 17.59], [1.4, 4.93, 17.91], [1.47, 7.91, 18.63], [0.01, 2.26, 18.68], [5.83, 5.25, 19.6], [2.86, 1.38, 19.61], [1.45, 10.9, 19.63], [2.9, 4.53, 20.51], [4.36, 10.15, 20.51], [1.45, 9.4, 21.38], [2.86, 7.68, 21.4], [5.83, 3.82, 21.41], [0.01, 6.81, 22.34], [1.47, 1.15, 22.39], [1.42, 4.13, 23.08], [4.29, 0.39, 23.33], [4.41, 3.38, 24.15], [2.99, 8.9, 24.23], [2.92, 0.76, 25.06], [0.08, 8.01, 25.31], [4.42, 6.33, 25.24], [0.04, 0.08, 25.8], [1.51, 5.43, 25.89], [4.47, 4.85, 27.01], [5.79, 3.08, 26.89], [2.73, 10.56, 26.8], [2.93, 2.33, 28.12], [4.77, 7.73, 28.21], [4.43, 10.8, 28.14], [4.2, 7.98, 41.06], [5.66, 9.38, 40.35], [4.21, 9.38, 38.7], [5.66, 10.79, 37.85], [4.2, 7.98, 36.22], [5.66, 9.38, 35.39], [4.2, 9.36, 33.76], [5.69, 10.78, 33.02], [4.2, 7.98, 31.41], [5.69, 9.33, 30.57], [1.28, 7.98, 41.06], [2.75, 9.38, 40.35], [1.29, 9.38, 38.7], [2.75, 10.79, 37.85], [1.28, 7.98, 36.22], [2.74, 9.38, 35.39], [1.28, 9.4, 33.77], [2.7, 10.79, 33.01], [1.3, 7.99, 31.22], [2.7, 9.36, 30.55], [4.2, 10.79, 41.06], [5.66, 0.96, 40.35], [4.21, 0.96, 38.7], [5.66, 2.36, 37.85], [4.2, 10.79, 36.22], [5.66, 0.96, 35.39], [4.2, 0.97, 33.76], [5.66, 2.36, 32.99], [4.17, 10.81, 30.39], [5.7, 0.98, 30.59], [1.28, 10.79, 41.06], [2.75, 0.96, 40.35], [1.29, 0.96, 38.7], [2.75, 2.36, 37.85], [1.28, 10.79, 36.22], [2.74, 0.96, 35.39], [1.28, 0.94, 33.77], [2.74, 2.36, 32.97], [1.27, 10.78, 31.41], [2.68, 1.0, 30.52], [4.2, 2.36, 41.06], [5.66, 3.76, 40.35], [4.21, 3.76, 38.7], [5.66, 5.17, 37.85], [4.2, 2.36, 36.22], [5.66, 3.76, 35.39], [4.2, 3.75, 33.76], [5.62, 5.18, 32.95], [4.21, 2.37, 31.37], [5.65, 3.79, 30.58], [1.28, 2.36, 41.06], [2.75, 3.76, 40.35], [1.29, 3.76, 38.7], [2.75, 5.17, 37.85], [1.28, 2.36, 36.22], [2.74, 3.76, 35.39], [1.29, 3.78, 33.72], [2.78, 5.17, 32.94], [1.26, 2.34, 31.25], [2.76, 3.74, 30.52], [4.2, 5.17, 41.06], [5.66, 6.57, 40.35], [4.21, 6.57, 38.7], [5.66, 7.98, 37.85], [4.2, 5.17, 36.22], [5.66, 6.57, 35.39], [4.19, 6.6, 33.76], [5.69, 7.97, 32.98], [4.21, 5.17, 31.26], [5.64, 6.6, 30.51], [1.28, 5.17, 41.06], [2.75, 6.57, 40.35], [1.29, 6.57, 38.7], [2.75, 7.98, 37.85], [1.28, 5.17, 36.22], [2.74, 6.57, 35.39], [1.28, 6.56, 33.73], [2.7, 7.98, 32.98], [1.29, 5.16, 31.31], [2.77, 6.57, 30.52]], "largest_force_eV_per_A": 0.075}, "run_times": ["structure search with the learned potential PET-MAD and D3 (136 atoms): 232 s on 16 vCPUs (AMD EPYC).", "r²SCAN+rVV10 potentials and edges of a bulk crystal in our DFT code (14 atoms): 8 s on 16 vCPUs (AMD EPYC).", "HSE06 band edges of a bulk crystal in our DFT code (14 atoms): 17 s on 16 vCPUs (AMD EPYC).", "r²SCAN+rVV10 relaxation of a slab in our DFT code, 3 runs (56 to 136 atoms): 77 to 540 s each on 16 vCPUs (AMD EPYC, Intel Xeon).", "r²SCAN+rVV10 single point of a slab in our DFT code (136 atoms): 182 s on 60 vCPUs (AMD EPYC).", "r²SCAN+rVV10 single point of a slab in our DFT code, 2 runs (56 to 80 atoms): 38 to 63 s each on 16 vCPUs (AMD EPYC)."]}